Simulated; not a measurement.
{"material": "P6₃/mmc InGaO₃(0001) on Pnma LaInO₃(110)", "family": "junctions of semiconductors and insulators", "design": {"substrate": "LaInO3", "film": "InGaO3", "fit": 1}, "method": "One abrupt interface between two stoichiometric slabs in vacuum, at 0 K, with the film strained to the substrate. Indices are on the axes of each space group's standard setting. Each crystal was relaxed beforehand in r²SCAN+rVV10 in VASP. The learned potential PET-MAD ranked its faces and endings, and with D3 chose the arrangement, and but for magnetic metals and some other magnets set the film's thinning and inner displacements and each slab's far face, which DFT holds as they are. r²SCAN+rVV10 in our DFT code (PAW, 480 eV, dipole correction) relaxed up to 6 Å on each side of the interface, and the same atoms of each slab alone, for up to three pairs of endings. The values are those of the pair with the highest work of separation less the cost of its two cuts, which is the potential's less what the bare slabs gain in DFT. Band edges are those of the unstrained bulk crystals in HSE06, plus any spin–orbit shift from r²SCAN in VASP, lined up by the atoms' potentials in each slab's middle, and followed to the interface along any field there.", "check_against_measurements": {"summary": "The valence offsets were compared with published measurements on 103 pairs, whatever face was measured, and the conduction offsets on 40, many of them derived from measured gaps. They were 0.91 and 0.93 eV off (root mean square). Half of the valence offsets were within 0.38 eV, but 19 missed by over 1 eV, and the worst by 3.9 eV. Sorted afterwards, those with a face that is said to be made neutral by a partly filled plane, or with a warning of a field, did no better than predicting no change, and those with a gap of over 6 eV were about 1.2 eV off. The work and the dipole are unchecked. About a fifth of the library was added after this comparison: most of its magnets, ordered alloys and semimetals, every crystal of over 24 atoms, and those with Pr, Nd or a noble gas.", "properties": {"valence offset": {"bar": "missed, with a mean error in a change of 0.92 eV, against a bar of 0.35 and 1.76 for predicting no change", "least_change_taken_as_resolved": "0.95 eV"}, "conduction offset": {"bar": "missed, with a mean error in a change of 0.70 eV, against a bar of 0.35 and 1.42 for predicting no change", "least_change_taken_as_resolved": "0.95 eV"}}}, "warnings": ["Nothing tests how far the two crystals would react in time, or whether this interface could be grown. Other faces, endings or oxygen contents can give very different values."], "caution": "Some of these results are doubtful; see the notes after them.", "substrate": {"formula": "LaInO3", "space_group": "Pnma", "lattice_lengths_A": [5.941, 8.227, 5.723], "face": "(110)", "cells_in_the_ending": 1, "outer_planes_before_relaxing": "O₂, LaO at 0.6 Å, In₂ at 1.4 Å, LaO at 2.2 Å (the cut goes through a plane of LaO₃, and leaves it partly filled, with O₂)", "on_the_relaxed_bare_face": "each element's outermost atom lies at a depth of 0.0 Å for O, 0.4 Å for La and 1.3 Å for In", "hse06_gap_eV": 4.35, "r2scan_rvv10_gap_without_spin_orbit_coupling_eV": 3.51, "spin_orbit_coupling_included": true, "bare_ionisation_energy_eV": 6.92, "bare_electron_affinity_eV": 2.57}, "film": {"formula": "InGaO3", "space_group": "P6_3/mmc", "lattice_lengths_A": [3.322, 3.322, 12.027], "face": "(0001)", "cells_in_the_ending": 2, "outer_planes_before_relaxing": "GaO, O₂ at 2.0 Å", "on_the_relaxed_bare_face": "each element's outermost atom lies at a depth of 0.0 Å for O, 0.7 Å for Ga and 3.5 Å for In", "note": "The lattice lengths are the unstrained crystal's, and the bare levels the strained film's.", "hse06_gap_eV": 3.3, "r2scan_rvv10_gap_without_spin_orbit_coupling_eV": 2.19, "spin_orbit_coupling_included": true, "bare_ionisation_energy_eV": 7.82, "bare_electron_affinity_eV": 4.52}, "fit": "6 cells of InGaO₃(0001) on 1 of LaInO₃(110), with [01-10] along [001], in 58.1 Å² and 170 atoms; the film is strained by +1.8% and −0.5% in the plane and −0.5% along its normal", "values": {"valence_offset_eV": -1.23, "conduction_offset_eV": -2.28, "work_of_separation_J_per_m2": 2.31, "shortest_distance_across_A": 1.8, "interface_dipole_eV": -0.33, "alignment": "staggered (type II), with the lower conduction edge in InGaO₃ and the higher valence edge in LaInO₃"}, "standard_errors": {}, "definitions": {"valence_offset_eV": "The film's valence edge less the substrate's.", "conduction_offset_eV": "The film's conduction edge less the substrate's.", "work_of_separation_J_per_m2": "The energy to part the interface into two relaxed slabs, with the film still strained.", "shortest_distance_across_A": "The shortest distance between an atom of the substrate and one of the film.", "interface_dipole_eV": "How far joining raises the film's levels against the substrate's, from where a common vacuum level puts them."}, "search": ["the learned potential PET-MAD, with D3's dispersion, relaxed 32 placings of 2 pairs of endings, and has a work of separation of 2.38 J/m² for this one", "LaInO₃ ends, before relaxing and in one cell of its face, in O₂, LaO at 0.6 Å, In₂ at 1.4 Å, LaO at 2.2 Å (the cut goes through a plane of LaO₃, and leaves it partly filled, with O₂)", "InGaO₃(0001) is made neutral by a partly filled outer plane, and ends, before relaxing and in 2 cells of its face, in GaO, O₂ at 2.0 Å"], "other_endings": ["in the same DFT with LaInO₃ ending in La, O₂ at 0.4 Å, O at 0.8 Å, In₂ at 1.5 Å (the cut goes through a plane of LaO₄, and leaves it partly filled, with O₂), which ranks 0.13 J/m² behind: valence offset −1.47 eV, conduction offset −2.53 eV, dipole +0.43 eV and work of separation 2.15 J/m², with a bare ionisation energy of 5.92 eV for LaInO₃ and Ga–O nearest across (its joined cell's furthest atom, of Ga, moved 2.22 Å; less sure, for a rearranged joined cell and the start of a reaction or of mixing)"], "bonding": "shortest distance across 1.80 Å (Ga–O, the film's atom first); contacts within 1.17 times their covalent radii and 0.7 Å of both atoms' shortest: Ga–O 6.9 per nm² at 1.80–1.88 Å, O–In 5.2 per nm² at 2.09–2.25 Å, O–La 6.9 per nm² at 2.48–2.87 Å", "structure": {"cell_A": [[5.723, 0.0, 0.0], [0.0, 10.147, 0.0], [0.0, 0.0, 51.84]], "symbols": "O O La O In In O La O O O O La O In In O La O O O O La O In In O La O O O O La O In In O La O O O O La O In In O La O O O O La O In In O La O O O O La O In In O La O O O O La O In In O La O O Ga O O O In In O O Ga O Ga O O O In In O O Ga O Ga O O O In In O O O Ga Ga O O O In In O O Ga O Ga O O O In In O O Ga O Ga O O O In In O O O Ga Ga O O O In In O O Ga O Ga O O O In In O O Ga O Ga O O O In In O O O Ga", "substrate_atoms": 80, "positions_from_the_learned_potential_A": [[0.67, 5.76, 6.72], [3.66, 7.59, 7.21], [2.81, 5.47, 7.14], [4.09, 3.31, 7.33], [2.74, 2.13, 8.2], [5.56, 7.08, 8.0], [1.36, 0.71, 8.52], [2.85, 8.9, 8.98], [1.98, 3.94, 9.02], [4.51, 5.69, 9.28], [1.66, 6.86, 9.3], [5.19, 8.66, 9.4], [5.44, 3.56, 9.33], [4.03, 1.36, 9.71], [0.09, 0.33, 10.34], [2.76, 5.37, 10.46], [1.78, 9.39, 11.1], [0.08, 7.26, 11.35], [0.68, 2.16, 11.3], [3.95, 3.88, 11.55], [1.1, 5.12, 11.74], [3.49, 6.89, 11.82], [2.97, 1.73, 11.89], [4.63, 9.8, 12.11], [2.86, 8.69, 12.8], [0.0, 3.62, 12.8], [1.12, 7.6, 13.47], [2.77, 5.47, 13.75], [2.21, 0.37, 13.79], [4.6, 2.17, 13.97], [1.74, 3.33, 14.05], [5.07, 5.13, 14.23], [5.63, 0.03, 14.27], [3.98, 8.05, 14.55], [0.0, 6.96, 15.21], [2.86, 1.88, 15.21], [1.74, 5.86, 15.88], [0.09, 3.74, 16.16], [0.65, 8.78, 16.2], [3.98, 0.43, 16.37], [1.12, 1.59, 16.46], [3.52, 3.39, 16.64], [2.95, 8.44, 16.67], [4.6, 6.31, 16.95], [2.86, 5.22, 17.62], [0.0, 0.14, 17.62], [1.12, 4.12, 18.29], [2.77, 2.0, 18.57], [2.21, 7.04, 18.6], [4.6, 8.84, 18.78], [1.74, 10.0, 18.87], [5.07, 1.65, 19.04], [5.63, 6.7, 19.08], [3.98, 4.57, 19.36], [0.0, 3.48, 20.03], [2.86, 8.55, 20.03], [1.7, 2.33, 20.7], [0.08, 0.24, 21.0], [0.66, 5.3, 21.0], [4.0, 7.17, 21.23], [1.1, 8.24, 21.2], [3.47, 10.06, 21.4], [2.98, 5.01, 21.56], [4.56, 2.85, 21.7], [2.84, 1.77, 22.46], [0.07, 6.8, 22.45], [1.13, 0.62, 23.14], [2.92, 8.72, 23.37], [2.23, 3.62, 23.39], [4.6, 5.35, 23.5], [1.81, 6.57, 23.7], [5.23, 8.33, 23.82], [5.64, 3.24, 23.76], [3.99, 0.89, 23.95], [5.64, 0.08, 24.8], [2.94, 4.98, 24.97], [1.93, 9.35, 25.99], [0.24, 6.97, 25.83], [1.06, 4.73, 25.92], [3.53, 6.81, 25.92], [4.67, 5.11, 44.45], [4.61, 6.8, 45.12], [2.23, 6.8, 42.57], [5.01, 5.11, 42.66], [1.29, 5.11, 41.62], [4.06, 6.8, 41.48], [3.17, 8.49, 40.48], [0.27, 6.8, 40.55], [3.13, 8.49, 38.57], [1.21, 5.11, 38.57], [0.27, 6.8, 38.57], [4.07, 6.8, 38.57], [3.15, 8.49, 36.62], [0.29, 6.8, 36.62], [1.23, 5.11, 35.57], [4.09, 6.8, 35.57], [2.18, 6.8, 34.53], [5.04, 5.11, 34.53], [2.2, 6.8, 32.58], [1.26, 5.11, 32.58], [5.06, 5.11, 32.58], [4.12, 6.8, 32.58], [2.19, 6.81, 30.63], [5.13, 5.12, 30.63], [1.26, 5.17, 29.5], [4.12, 6.75, 29.58], [3.1, 8.46, 28.55], [0.28, 6.83, 28.44], [4.28, 3.57, 25.75], [3.37, 8.42, 26.73], [4.67, 8.49, 44.45], [4.61, 0.04, 45.12], [2.23, 0.04, 42.57], [5.01, 8.49, 42.66], [1.29, 8.49, 41.62], [4.06, 0.04, 41.48], [3.17, 1.73, 40.48], [0.27, 0.03, 40.55], [3.13, 1.73, 38.57], [1.21, 8.49, 38.57], [0.27, 0.04, 38.57], [4.07, 0.04, 38.57], [3.15, 1.73, 36.62], [0.29, 0.03, 36.62], [1.23, 8.49, 35.57], [4.09, 0.04, 35.57], [2.18, 0.04, 34.53], [5.04, 8.49, 34.53], [2.2, 0.04, 32.58], [1.26, 8.49, 32.58], [5.06, 8.49, 32.58], [4.12, 0.04, 32.58], [2.21, 10.14, 30.67], [5.0, 8.51, 30.59], [1.2, 8.46, 29.65], [4.1, 0.04, 29.52], [2.88, 1.42, 28.33], [0.43, 0.13, 28.61], [4.99, 9.14, 26.45], [1.61, 0.63, 27.18], [4.67, 1.73, 44.45], [4.61, 3.42, 45.12], [2.23, 3.42, 42.57], [5.01, 1.73, 42.66], [1.29, 1.73, 41.62], [4.06, 3.42, 41.48], [3.17, 5.11, 40.48], [0.27, 3.42, 40.55], [3.13, 5.11, 38.57], [1.21, 1.73, 38.57], [0.27, 3.42, 38.57], [4.07, 3.42, 38.57], [3.15, 5.11, 36.62], [0.29, 3.42, 36.62], [1.23, 1.73, 35.57], [4.09, 3.42, 35.57], [2.18, 3.42, 34.53], [5.04, 1.73, 34.53], [2.2, 3.42, 32.58], [1.26, 1.73, 32.58], [5.06, 1.73, 32.58], [4.12, 3.42, 32.58], [2.17, 3.41, 30.63], [4.92, 1.75, 30.59], [1.22, 1.72, 29.86], [4.07, 3.51, 29.64], [3.16, 5.09, 28.6], [0.23, 3.39, 28.56], [0.7, 1.76, 26.04], [0.07, 3.41, 26.74]], "relaxed_positions_A": [[0.67, 5.76, 6.72], [3.66, 7.59, 7.21], [2.81, 5.47, 7.14], [4.09, 3.31, 7.33], [2.74, 2.13, 8.2], [5.56, 7.08, 8.0], [1.36, 0.71, 8.52], [2.85, 8.9, 8.98], [1.98, 3.94, 9.02], [4.51, 5.69, 9.28], [1.66, 6.86, 9.3], [5.19, 8.66, 9.4], [5.44, 3.56, 9.33], [4.03, 1.36, 9.71], [0.09, 0.33, 10.34], [2.76, 5.37, 10.46], [1.78, 9.39, 11.1], [0.08, 7.26, 11.35], [0.68, 2.16, 11.3], [3.95, 3.88, 11.55], [1.1, 5.12, 11.74], [3.49, 6.89, 11.82], [2.97, 1.73, 11.89], [4.63, 9.8, 12.11], [2.86, 8.69, 12.8], [0.0, 3.62, 12.8], [1.12, 7.6, 13.47], [2.77, 5.47, 13.75], [2.21, 0.37, 13.79], [4.6, 2.17, 13.97], [1.74, 3.33, 14.05], [5.07, 5.13, 14.23], [5.63, 0.03, 14.27], [3.98, 8.05, 14.55], [0.0, 6.96, 15.21], [2.86, 1.88, 15.21], [1.74, 5.86, 15.88], [0.09, 3.74, 16.16], [0.65, 8.78, 16.2], [3.98, 0.43, 16.37], [1.12, 1.59, 16.46], [3.52, 3.39, 16.64], [2.95, 8.44, 16.67], [4.6, 6.31, 16.95], [2.86, 5.22, 17.62], [0.0, 0.14, 17.62], [1.12, 4.12, 18.29], [2.77, 2.0, 18.57], [2.21, 7.04, 18.6], [4.6, 8.84, 18.78], [1.74, 10.0, 18.87], [5.07, 1.65, 19.04], [5.63, 6.7, 19.08], [3.98, 4.57, 19.36], [0.0, 3.48, 20.03], [2.86, 8.55, 20.03], [1.67, 2.32, 20.74], [0.09, 0.24, 21.0], [0.65, 5.3, 21.03], [3.98, 7.16, 21.26], [1.14, 8.25, 21.27], [3.49, 10.06, 21.41], [2.98, 4.99, 21.53], [4.52, 2.91, 21.69], [2.85, 1.76, 22.47], [0.05, 6.8, 22.46], [1.25, 0.51, 23.19], [2.85, 8.68, 23.32], [2.23, 3.61, 23.41], [4.6, 5.38, 23.58], [1.76, 6.58, 23.78], [5.17, 8.33, 23.84], [5.61, 3.23, 23.75], [4.21, 1.13, 23.91], [5.66, 0.05, 24.8], [2.93, 4.97, 24.99], [1.95, 9.35, 25.99], [0.19, 6.89, 25.8], [1.09, 4.71, 26.01], [3.53, 6.74, 26.05], [4.67, 5.08, 44.46], [4.61, 6.77, 45.13], [2.22, 6.77, 42.58], [5.0, 5.08, 42.67], [1.28, 5.08, 41.63], [4.05, 6.77, 41.48], [3.16, 8.46, 40.49], [0.26, 6.77, 40.56], [3.12, 8.46, 38.57], [1.2, 5.08, 38.57], [0.26, 6.77, 38.57], [4.06, 6.77, 38.57], [3.14, 8.46, 36.62], [0.28, 6.77, 36.62], [1.23, 5.08, 35.58], [4.09, 6.77, 35.58], [2.17, 6.77, 34.54], [5.03, 5.08, 34.54], [2.19, 6.77, 32.59], [1.25, 5.08, 32.59], [5.05, 5.08, 32.59], [4.11, 6.77, 32.59], [2.18, 6.79, 30.65], [5.1, 5.08, 30.65], [1.25, 5.14, 29.5], [4.11, 6.72, 29.57], [3.1, 8.45, 28.56], [0.27, 6.81, 28.47], [4.28, 3.59, 25.82], [3.37, 8.4, 26.72], [4.67, 8.46, 44.46], [4.61, 0.0, 45.13], [2.22, 0.0, 42.58], [5.0, 8.46, 42.67], [1.28, 8.46, 41.63], [4.05, 0.0, 41.48], [3.16, 1.69, 40.49], [0.26, 0.0, 40.56], [3.12, 1.69, 38.57], [1.2, 8.46, 38.57], [0.26, 0.0, 38.57], [4.06, 0.0, 38.57], [3.14, 1.69, 36.62], [0.28, 0.0, 36.62], [1.23, 8.46, 35.58], [4.09, 0.0, 35.58], [2.17, 0.0, 34.54], [5.03, 8.46, 34.54], [2.19, 0.0, 32.59], [1.25, 8.46, 32.59], [5.05, 8.46, 32.59], [4.11, 0.0, 32.59], [2.22, 10.12, 30.69], [5.01, 8.49, 30.62], [1.2, 8.43, 29.64], [4.11, 0.0, 29.51], [2.88, 1.41, 28.37], [0.44, 0.11, 28.62], [4.98, 9.14, 26.47], [1.63, 0.62, 27.18], [4.67, 1.69, 44.46], [4.61, 3.38, 45.13], [2.22, 3.39, 42.58], [5.0, 1.69, 42.67], [1.28, 1.69, 41.63], [4.05, 3.38, 41.48], [3.16, 5.08, 40.49], [0.26, 3.38, 40.56], [3.12, 5.08, 38.57], [1.2, 1.69, 38.57], [0.26, 3.38, 38.57], [4.06, 3.38, 38.57], [3.14, 5.07, 36.62], [0.28, 3.38, 36.62], [1.23, 1.69, 35.58], [4.09, 3.38, 35.58], [2.17, 3.38, 34.54], [5.03, 1.69, 34.54], [2.19, 3.39, 32.59], [1.25, 1.69, 32.59], [5.05, 1.69, 32.59], [4.11, 3.39, 32.59], [2.17, 3.38, 30.65], [4.92, 1.71, 30.61], [1.22, 1.69, 29.86], [4.05, 3.45, 29.61], [3.15, 5.05, 28.63], [0.23, 3.34, 28.59], [0.72, 1.74, 26.06], [0.08, 3.38, 26.75]], "largest_force_eV_per_A": 0.034}, "notes_on_the_results": {"warnings": ["LaInO₃'s bare levels, and so the dipole, are those of its partly filled plane, and may be far from a real surface's. So may the line-up, where the crystals hardly bond.", "InGaO₃'s bare levels, and so the dipole, are those of its partly filled plane, and may be far from a real surface's. So may the line-up, where the crystals hardly bond.", "The joined cell has rearranged, moving an atom of O in InGaO₃ by 3.1 Å, and another search could end elsewhere.", "The crystals have begun to react or mix, and the values include that. These atoms have lost at least half of their shortest bonds to their own crystal, and are bonded to the other: 1 O of LaInO₃ (from La to Ga) and 2 O of InGaO₃ (from Ga to In)."]}, "run_times": ["structure search with the learned potential PET-MAD and D3 (170 atoms): 514 s on 16 vCPUs (AMD EPYC).", "r²SCAN+rVV10 potentials and edges of a bulk crystal in our DFT code, 2 runs (10 to 20 atoms): 6 to 13 s each on 16 vCPUs (AMD EPYC).", "HSE06 band edges of a bulk crystal in our DFT code (20 atoms): 16 s on 60 vCPUs (AMD EPYC).", "HSE06 band edges of a bulk crystal in our DFT code (10 atoms): 8 s on 16 vCPUs (AMD EPYC).", "r²SCAN+rVV10 relaxation of a slab in our DFT code, 5 runs (80 to 170 atoms): 87 to 870 s each on 16 vCPUs (AMD EPYC).", "r²SCAN+rVV10 single point of a slab in our DFT code, 5 runs (80 to 170 atoms): 32 to 152 s each on 16 vCPUs (AMD EPYC)."]}